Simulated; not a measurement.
{"formula": "V3Mn8In", "space_group": "P3m1", "property": "magnetic ground state among collinear orders", "method": {"name": "r²SCAN", "program": "dft", "known_error": "On metals of V to Ni other than oxides and halides in our tests, it told rightly whether a magnet has a net moment or is an antiferromagnet in 82 of 96, made strong magnets' net moments 14% too large on average, and gave moments to 13 of 22 that have no magnetic order. Its competing phases and elements may have used any of our builds. Put on one zero, their energies agreed within 0.13 meV per atom in nine of ten, but about one magnetic run in fifty ended in another state."}, "notes": ["The moments are spins alone, and a site's is that within a sphere whose radius is about 0.4 of its atom's shortest bond.", "A label such as V1 counts that element's sites, in the structure's order.", "Plain r²SCAN's moments in the antiferromagnetic metals that we tested were about right where the measured ones are large, but 1 to 2 μB too high where those are about 2 μB or less. Plain r²SCAN also gives moments, small or large, to many metals that have no magnetic order.", "r²SCAN's large moments on Mn made several metals' volumes over 5% too large in our tests."], "caution": "Some of these results are doubtful; see the notes after them.", "structure": {"cell": {"a": 5.026, "c": 7.946}, "sites": [["V", "1a", 0, 0, 0], ["V", "1a", 0, 0, 0.362], ["V", "1b", "1/3", "2/3", 0.4943], ["Mn", "1c", "2/3", "1/3", 0.4299], ["Mn", "1c", "2/3", "1/3", 0.9325], ["Mn", "3d", 0.4953, 0.5047, 0.1894], ["Mn", "3d", 0.8391, 0.1609, 0.6729], ["In", "1b", "1/3", "2/3", 0.865]], "relaxed_in": "r²SCAN", "starting_structure": "a guess, made by putting other elements into a known structure and scaling its cell"}, "values": {"magnetic_order": "antiferromagnetic", "kind_of_order_is_decided_in_this_method": true, "net_moment_μB_per_formula_unit": 0.0, "site_moments_μB": {"V1": [2.22, -2.22], "V2": [1.96, -1.96], "V3": [2.01, -2.01], "Mn1": [2.75, -2.75], "Mn2": [3.31, -3.31], "Mn3": [3.17, -3.17, 3.07, -3.07], "Mn4": [3.26, -3.26, 3.12, -3.12]}, "list_of_orders": [{"order": "the ground state's order (spins opposed in 2/3 of the Mn4–Mn4 pairs at 2.41 Å, 2/3 of the Mn3–Mn3 pairs at 2.42 Å, all of the Mn1–Mn3 pairs at 2.44 Å and 2/3 of the Mn4–V2 pairs at 2.77 Å)", "energy_meV_per_magnetic_atom": -80}, {"order": "spins opposed in 2/3 of the Mn4–Mn4 pairs at 2.41 Å, 2/3 of the Mn3–Mn3 pairs at 2.42 Å, 2/3 of the Mn1–Mn3 pairs at 2.44 Å and 1/3 of the Mn4–V2 pairs at 2.77 Å", "energy_meV_per_magnetic_atom": -42}, {"order": "spins opposed in 2/3 of the Mn4–Mn4 pairs at 2.41 Å, 2/3 of the Mn3–Mn3 pairs at 2.42 Å, 2/3 of the Mn1–Mn3 pairs at 2.44 Å and 2/3 of the Mn4–V2 pairs at 2.77 Å", "energy_meV_per_magnetic_atom": -39}, {"order": "Mn opposed to V (spins opposed in none of the Mn4–Mn4 pairs at 2.41 Å, none of the Mn3–Mn3 pairs at 2.42 Å, none of the Mn1–Mn3 pairs at 2.44 Å and all of the Mn4–V2 pairs at 2.77 Å)", "energy_meV_per_magnetic_atom": 0}]}, "ground_state": {"method": "r²SCAN", "program": "dft", "energy_above_hull_meV_per_atom": 189}, "notes_on_the_results": {"notes": ["By their coarse meshes of k-points, the list's energies can be several meV off.", "Spins are opposed in all of the Mn1–Mn3 pairs at 2.42 Å and in 2/3 of the Mn4–Mn4 pairs at 2.43 Å.", "This is the lowest state found from 86 collinear starts. The list's distances and energies, per V or Mn atom, are from rougher runs with fewer k-points, on one structure from earlier in the search, far from the final one. With the two compared states relaxed and with the full k-points, this state lies 68 meV per V or Mn atom below the state that parallel spins led to. Some spins of a parallel start turned over by themselves, so there is no relaxed parallel state to compare with. The list leaves out further states, from −22 up.", "In its magnetic order, a distortion strains the crystal by up to 0.7% and shifts atoms by up to 0.08 Å, which is averaged out in the structure that is given."]}}